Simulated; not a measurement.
{"series": "Au clusters on hydroxylated α-Al₂O₃(0001), with 15.3 bridging OH per nm²", "what_changes": "the number of atoms", "about": "These values are gathered from the members' own records, and the series may have further members that aren't given here. A pair of members is compared in the methods that have both. The methods disagree on it if two put it in opposite orders, each by more than any stated margin, and it's otherwise too close to tell if one is within that margin. Signs are counted likewise. A percentage is null where the mean size is within the margin. Agreement between methods doesn't show that they're right.", "quantities": [{"quantity": "binding of the last atom, against a lone adatom, in eV", "methods_and_checks": ["Slab DFT in our DFT code, on the lowest flat and heaped clusters that a search with learned potentials and DFT found. Each semilocal method relaxed those, and any hybrid's or VASP's values are single points. A positive binding is a gain. One that breaks or much stretches a bond of the slab counts as reacted, and is used only where no other was found, or where most clusters react. A cluster is heaped if an atom sits on top of others, or stands over 1.2 Å above one and clearly further from the slab, so an upright one counts. Any other is called flat, and can be tilted, puckered or even three-dimensional. Either may be a saddle. This method missed our own marks against measurements. In r²SCAN+rVV10, dimers' binding on metals had a median error of 47% (0.09 eV; always guessing the measured median gives 34%), too strong in 6 of 14, with the right sign in 10 of 11 changes over 0.1 eV. Lone atoms' binding, nearly all on metals, had a median error of 26% (0.53 eV; always guessing the measured median gives 15%), too strong in 21 of 26, with the right sign in 48 of 62 changes over 0.1 eV. Whether the flat cluster of six is the lower gave the observed wetting in 50 of 59 pairs, and wrongly said 'wets' in 9 and 'does not wet' in 0, while guessing that metals alone are wetted gets 50. No nitride, silica or passivated face was among these. The search can miss a form's lowest cluster, and the slab, its mesh or a sheet's cell can be too small. A search of twice the effort from another seed, on 25 random pairs whose surface mostly stays intact, ended over 0.1 eV lower for 8 of 129 structures and as much higher for 1 (by at most 1.2 eV, or 11% of that one's binding against free atoms). It found 6 forms that the first hadn't, and missed 3. With a denser mesh (and a metal one layer thicker) or a wider sheet, the binding per atom of 12 clusters of four against free atoms moved by at most 0.09 eV (2%). Heaped less flat moved by at most 0.11 eV (10% of its mean size), but for one case whose new search missed the lowest heap, by 2.0 eV."], "members": [{"member": "2 atoms", "r²SCAN+rVV10": 2.14, "PBEsol": 2.43, "rev-vdW-DF2": 2.21, "HSE06+D3(BJ)": 2.16}, {"member": "3 atoms", "note": "Its flat form's atoms differ in height by 1.0 Å, so that form isn't a level layer. Its own record lists doubts.", "r²SCAN+rVV10": 0.8, "PBEsol": 0.9, "rev-vdW-DF2": 0.71}, {"member": "4 atoms", "note": "Its flat form's atoms differ in height by 0.8 Å, so that form isn't a level layer. Its own record lists doubts.", "r²SCAN+rVV10": 2.28, "PBEsol": 2.51, "rev-vdW-DF2": 2.24}, {"member": "5 atoms", "note": "Its flat form's atoms differ in height by 1.1 Å, so that form isn't a level layer. Its own record lists doubts.", "r²SCAN+rVV10": 1.08, "PBEsol": 1.25, "rev-vdW-DF2": 1.02}, {"member": "6 atoms", "note": "Its flat form's atoms differ in height by 1.1 Å, so that form isn't a level layer. Its own record lists doubts.", "r²SCAN+rVV10": 2.24, "PBEsol": 2.36, "rev-vdW-DF2": 2.13}], "agreement": {"margin": 0.05, "all methods": {"on_each_member's_sign": {"agree": 5, "disagree": 0}, "on_each_pair's_order": {"agree": 7, "disagree": 1, "too_close_to_tell": 2}}, "PBEsol against r²SCAN+rVV10": {"on_each_member's_sign": {"agree": 5, "disagree": 0}, "on_each_pair's_order": {"agree": 8, "disagree": 1, "too_close_to_tell": 1}, "mean_difference": 0.182, "mean_absolute_difference_as_percent_of_the_mean_size": 10.7, "mean_absolute_difference_in_changes_between_members_as_percent_of_their_mean_size": 11.9}, "rev-vdW-DF2 against r²SCAN+rVV10": {"on_each_member's_sign": {"agree": 5, "disagree": 0}, "on_each_pair's_order": {"agree": 7, "disagree": 1, "too_close_to_tell": 2}, "mean_difference": -0.046, "mean_absolute_difference_as_percent_of_the_mean_size": 4.3, "mean_absolute_difference_in_changes_between_members_as_percent_of_their_mean_size": 10.0}}}, {"quantity": "energy per atom over the bulk metal, in eV", "methods_and_checks": ["Slab DFT in our DFT code, on the lowest flat and heaped clusters that a search with learned potentials and DFT found. Each semilocal method relaxed those, and any hybrid's or VASP's values are single points. A positive binding is a gain. One that breaks or much stretches a bond of the slab counts as reacted, and is used only where no other was found, or where most clusters react. A cluster is heaped if an atom sits on top of others, or stands over 1.2 Å above one and clearly further from the slab, so an upright one counts. Any other is called flat, and can be tilted, puckered or even three-dimensional. Either may be a saddle. This method missed our own marks against measurements. In r²SCAN+rVV10, dimers' binding on metals had a median error of 47% (0.09 eV; always guessing the measured median gives 34%), too strong in 6 of 14, with the right sign in 10 of 11 changes over 0.1 eV. Lone atoms' binding, nearly all on metals, had a median error of 26% (0.53 eV; always guessing the measured median gives 15%), too strong in 21 of 26, with the right sign in 48 of 62 changes over 0.1 eV. Whether the flat cluster of six is the lower gave the observed wetting in 50 of 59 pairs, and wrongly said 'wets' in 9 and 'does not wet' in 0, while guessing that metals alone are wetted gets 50. No nitride, silica or passivated face was among these. The search can miss a form's lowest cluster, and the slab, its mesh or a sheet's cell can be too small. A search of twice the effort from another seed, on 25 random pairs whose surface mostly stays intact, ended over 0.1 eV lower for 8 of 129 structures and as much higher for 1 (by at most 1.2 eV, or 11% of that one's binding against free atoms). It found 6 forms that the first hadn't, and missed 3. With a denser mesh (and a metal one layer thicker) or a wider sheet, the binding per atom of 12 clusters of four against free atoms moved by at most 0.09 eV (2%). Heaped less flat moved by at most 0.11 eV (10% of its mean size), but for one case whose new search missed the lowest heap, by 2.0 eV."], "members": [{"member": "2 atoms", "r²SCAN+rVV10": 1.73, "PBEsol": 1.67, "rev-vdW-DF2": 1.45}, {"member": "3 atoms", "note": "Its flat form's atoms differ in height by 1.0 Å, so that form isn't a level layer. Its own record lists doubts.", "r²SCAN+rVV10": 1.82, "PBEsol": 1.77, "rev-vdW-DF2": 1.58}, {"member": "4 atoms", "note": "Its flat form's atoms differ in height by 0.8 Å, so that form isn't a level layer. Its own record lists doubts.", "r²SCAN+rVV10": 1.49, "PBEsol": 1.42, "rev-vdW-DF2": 1.26}, {"member": "5 atoms", "note": "Its flat form's atoms differ in height by 1.1 Å, so that form isn't a level layer. Its own record lists doubts.", "r²SCAN+rVV10": 1.54, "PBEsol": 1.47, "rev-vdW-DF2": 1.32}, {"member": "6 atoms", "note": "Its flat form's atoms differ in height by 1.1 Å, so that form isn't a level layer. Its own record lists doubts.", "r²SCAN+rVV10": 1.37, "PBEsol": 1.31, "rev-vdW-DF2": 1.17}], "agreement": {"margin": 0.04, "all methods": {"on_each_member's_sign": {"agree": 5, "disagree": 0}, "on_each_pair's_order": {"agree": 10, "disagree": 0}}, "PBEsol against r²SCAN+rVV10": {"on_each_member's_sign": {"agree": 5, "disagree": 0}, "on_each_pair's_order": {"agree": 10, "disagree": 0}, "mean_difference": -0.062, "mean_absolute_difference_as_percent_of_the_mean_size": 3.9, "mean_absolute_difference_in_changes_between_members_as_percent_of_their_mean_size": 4.4}, "rev-vdW-DF2 against r²SCAN+rVV10": {"on_each_member's_sign": {"agree": 5, "disagree": 0}, "on_each_pair's_order": {"agree": 10, "disagree": 0}, "mean_difference": -0.234, "mean_absolute_difference_as_percent_of_the_mean_size": 14.7, "mean_absolute_difference_in_changes_between_members_as_percent_of_their_mean_size": 15.8}}}, {"quantity": "heaped less flat, for the whole cluster (positive if flat is lower), in eV", "methods_and_checks": ["Slab DFT in our DFT code, on the lowest flat and heaped clusters that a search with learned potentials and DFT found. Each semilocal method relaxed those, and any hybrid's or VASP's values are single points. A positive binding is a gain. One that breaks or much stretches a bond of the slab counts as reacted, and is used only where no other was found, or where most clusters react. A cluster is heaped if an atom sits on top of others, or stands over 1.2 Å above one and clearly further from the slab, so an upright one counts. Any other is called flat, and can be tilted, puckered or even three-dimensional. Either may be a saddle. This method missed our own marks against measurements. In r²SCAN+rVV10, dimers' binding on metals had a median error of 47% (0.09 eV; always guessing the measured median gives 34%), too strong in 6 of 14, with the right sign in 10 of 11 changes over 0.1 eV. Lone atoms' binding, nearly all on metals, had a median error of 26% (0.53 eV; always guessing the measured median gives 15%), too strong in 21 of 26, with the right sign in 48 of 62 changes over 0.1 eV. Whether the flat cluster of six is the lower gave the observed wetting in 50 of 59 pairs, and wrongly said 'wets' in 9 and 'does not wet' in 0, while guessing that metals alone are wetted gets 50. No nitride, silica or passivated face was among these. The search can miss a form's lowest cluster, and the slab, its mesh or a sheet's cell can be too small. A search of twice the effort from another seed, on 25 random pairs whose surface mostly stays intact, ended over 0.1 eV lower for 8 of 129 structures and as much higher for 1 (by at most 1.2 eV, or 11% of that one's binding against free atoms). It found 6 forms that the first hadn't, and missed 3. With a denser mesh (and a metal one layer thicker) or a wider sheet, the binding per atom of 12 clusters of four against free atoms moved by at most 0.09 eV (2%). Heaped less flat moved by at most 0.11 eV (10% of its mean size), but for one case whose new search missed the lowest heap, by 2.0 eV."], "members": [{"member": "3 atoms", "note": "Its flat form's atoms differ in height by 1.0 Å, so that form isn't a level layer. Its own record lists doubts.", "r²SCAN+rVV10": -0.54, "PBEsol": -0.47, "rev-vdW-DF2": -0.51}, {"member": "4 atoms", "note": "Its flat form's atoms differ in height by 0.8 Å, so that form isn't a level layer. Its own record lists doubts.", "r²SCAN+rVV10": -1.1, "PBEsol": -1.2, "rev-vdW-DF2": -1.05, "HSE06+D3(BJ)": -0.9}, {"member": "5 atoms", "note": "Its flat form's atoms differ in height by 1.1 Å, so that form isn't a level layer. Its own record lists doubts.", "r²SCAN+rVV10": -0.47, "PBEsol": -0.56, "rev-vdW-DF2": -0.52}, {"member": "6 atoms", "note": "Its flat form's atoms differ in height by 1.1 Å, so that form isn't a level layer. Its own record lists doubts.", "r²SCAN+rVV10": 0.03, "PBEsol": -0.2, "rev-vdW-DF2": 0.03, "HSE06+D3(BJ)": 0.25}], "agreement": {"margin": 0.05, "all methods": {"on_each_member's_sign": {"agree": 3, "disagree": 1}, "on_each_pair's_order": {"agree": 5, "disagree": 1}}, "PBEsol against r²SCAN+rVV10": {"on_each_member's_sign": {"agree": 3, "disagree": 0, "too_close_to_tell": 1}, "on_each_pair's_order": {"agree": 5, "disagree": 1}, "mean_difference": -0.0875, "mean_absolute_difference_as_percent_of_the_mean_size": 22.9, "mean_absolute_difference_in_changes_between_members_as_percent_of_their_mean_size": 26.3}, "rev-vdW-DF2 against r²SCAN+rVV10": {"on_each_member's_sign": {"agree": 3, "disagree": 0, "too_close_to_tell": 1}, "on_each_pair's_order": {"agree": 5, "disagree": 0, "too_close_to_tell": 1}, "mean_difference": 0.0075, "mean_absolute_difference_as_percent_of_the_mean_size": 6.1, "mean_absolute_difference_in_changes_between_members_as_percent_of_their_mean_size": 9.5}, "HSE06+D3(BJ) against r²SCAN+rVV10": {"on_each_member's_sign": {"agree": 1, "disagree": 0, "too_close_to_tell": 1}, "on_each_pair's_order": {"agree": 1, "disagree": 0}, "mean_difference": 0.21, "mean_absolute_difference_as_percent_of_the_mean_size": 37.2, "mean_absolute_difference_in_changes_between_members_as_percent_of_their_mean_size": 1.8}}}]}